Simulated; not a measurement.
{"subject": "Segregation of B to the Σ5 (210)[001] symmetric tilt boundary of Cu (fcc)", "series": ["Guests at the Σ5 (210)[001] symmetric tilt boundary of Cu (fcc), in which the guest changes", "B at the grain boundaries of Cu (fcc), in which the boundary changes", "B at the Σ5 (210)[001] symmetric tilt boundary of fcc metals, in which the host changes"], "method": "Plane-wave PAW r²SCAN, at a cutoff of 450 eV, with no spin–orbit coupling, zero-point energy or entropy. The periodic cell has 180 sites and one guest for every 0.86 nm² of the boundary, 8.8 Å from its images. Its size is fixed, and its second boundary, whose atoms are held, is 12.3 Å away. The learned potential PET-MAD proposed forms at the boundary from 47 starts. r²SCAN relaxed 8 of those forms, mostly the likeliest to be lowest. The perfect crystal, in a cell of 108 sites, was searched likewise. The starts had the guest both on sites and in holes, and an atom that it replaces goes to the perfect crystal. A guest beside a vacancy wasn't tried, and a large one may lie lower there. Relaxations ran to 0.015 eV/Å, looser than the program's default, on 4 k-points with a Gaussian smearing of 0.25 eV. Each energy is a single point on 27 k-points, at a smearing of 0.15 eV, with a search for lower electronic states, extrapolated to no smearing. In those the program solves a few k-points and interpolates to the rest, which isn't its default, and the search's trials take a coarser mesh. The other cells' meshes are about as dense. The other methods are such single points on r²SCAN's lowest structures, scaled to their own volume of Cu: PBEsol (360 eV, lengths × 0.9964) and RPBE (360 eV, lengths × 1.0269). Neighbours are an element's atoms up to 1.25 times as far as its nearest. A segregation energy is a form's energy less that of the guest's lowest form in the perfect crystal, so a negative one means that the boundary binds it. Whether the guest would dissolve or precipitate isn't tested.", "known_errors": "In our tests on 14 cases in metals, twice the area moved the lowest segregation energy by 0.04 eV on average (6% of the mean size, and at most 0.20 eV), and the change in the work of separation by 0.05 eV on average (5% of the mean size, and at most 0.39 eV). Harder searches on other potentials found a form over 0.05 eV lower, in the bulk or at the boundary, in none of 40 random cases, and on the faces in 1 of 40.", "lab_check": "This sort missed its lab check, of segregation energies in metals. Differences between guests' enthalpies in one metal were off by 0.43 eV, or 139% of their measured size. The median of three of our higher-energy boundaries stood for a polycrystal. Ours is the lowest site's energy at 0 K, while a measurement is made hot, and averages over many sites.", "clean_boundary": {"method": "r²SCAN", "crystal": "fcc", "sigma": 5, "disorientation_deg": 36.87, "energy_J_m2": 0.999, "excess_volume_A": 0.35, "work_of_separation_J_m2": 2.86, "roomiest_hole_radius_A": 2.02, "roomiest_hole_radius_in_the_bulk_A": 1.79, "repeat_in_coincidence_cells": 1, "found_by": "A search of 1,082 trials on interatomic potentials, ranked by the learned PET-MAD, varied the grains' slide, the boundary's number of atoms and its repeat, at the crystal's composition. r²SCAN relaxed the lowest candidates, and this is the lowest of those that ended soundly, or the simplest that ties with it."}, "in_the_perfect_crystal": [{"form": "interstitial", "r²SCAN": {"nearest_site_of_the_clean_cell_A": 1.79, "guest_to_neighbours_A": {"Cu": [1.94, 1.94, 1.94, 1.94, 1.94, 1.94]}, "guest_Voronoi_volume_A3": 7.3, "largest_move_of_the_host_A": 0.15, "guest_Bader_charge_e": -0.25}}, {"form": "in place of Cu", "r²SCAN": {"site_without_the_guest": {"neighbours": "12 Cu at a mean 2.53 Å", "Voronoi_volume_A3": 11.4}, "guest_to_neighbours_A": {"Cu": [2.45, 2.45, 2.45, 2.46, 2.46, 2.46, 2.47, 2.47, 2.47, 2.47, 2.47, 2.48]}, "guest_Voronoi_volume_A3": 10.6, "largest_move_of_the_host_A": 0.07, "guest_Bader_charge_e": -0.37, "above_the_lowest_eV": 0.14}}], "at_the_boundary": [{"form": "interstitial, on the plane", "such_places_per_nm2": 7.0, "r²SCAN": {"nearest_site_of_the_clean_cell_A": 1.98, "guest_to_neighbours_A": {"Cu": [2.09, 2.09, 2.17, 2.17, 2.17, 2.17, 2.18, 2.5, 2.5]}, "guest_Voronoi_volume_A3": 8.6, "largest_move_of_the_host_A": 0.13, "guest_Bader_charge_e": -0.34, "segregation_energy_eV": -1.61}}, {"form": "in place of Cu, 1.1 Å from the plane", "such_places_per_nm2": 13.99, "r²SCAN": {"site_without_the_guest": {"neighbours": "10 Cu at a mean 2.49 Å", "Voronoi_volume_A3": 11.8}, "guest_off_that_site_A": 0.49, "guest_to_neighbours_A": {"Cu": [2.13, 2.14, 2.19, 2.19, 2.19, 2.21, 2.25, 2.32, 2.34]}, "guest_Voronoi_volume_A3": 8.6, "largest_move_of_the_host_A": 0.73, "guest_Bader_charge_e": -0.4, "segregation_energy_eV": -1.33}}, {"form": "interstitial, on the plane", "such_places_per_nm2": 7.0, "r²SCAN": {"nearest_site_of_the_clean_cell_A": 1.8, "guest_to_neighbours_A": {"Cu": [1.98, 1.98, 1.99, 1.99, 2.06, 2.06]}, "guest_Voronoi_volume_A3": 8.7, "largest_move_of_the_host_A": 0.21, "guest_Bader_charge_e": -0.25, "segregation_energy_eV": -0.81}}, {"form": "in place of Cu, 2.6 Å from the plane", "such_places_per_nm2": 13.99, "r²SCAN": {"site_without_the_guest": {"neighbours": "12 Cu at a mean 2.53 Å", "Voronoi_volume_A3": 11.5}, "guest_off_that_site_A": 0.54, "guest_to_neighbours_A": {"Cu": [2.05, 2.07, 2.07, 2.19, 2.19, 2.23, 2.26, 2.32, 2.56]}, "guest_Voronoi_volume_A3": 8.5, "largest_move_of_the_host_A": 1.28, "guest_Bader_charge_e": -0.37, "segregation_energy_eV": -0.8}}, {"form": "near a site of Cu, whose atom it has pushed into a hole, 2.4 Å from the plane", "such_places_per_nm2": 13.99, "r²SCAN": {"site_without_the_guest": {"neighbours": "11 Cu at a mean 2.55 Å", "Voronoi_volume_A3": 12.5}, "guest_off_that_site_A": 0.77, "guest_to_neighbours_A": {"Cu": [2.01, 2.03, 2.18, 2.21, 2.27, 2.27, 2.42, 2.46]}, "guest_Voronoi_volume_A3": 9.2, "largest_move_of_the_host_but_for_the_pushed_atom_A": 0.68, "guest_Bader_charge_e": -0.27, "segregation_energy_eV": -0.78}}, {"form": "interstitial, 2.5 Å from the plane", "such_places_per_nm2": 13.99, "r²SCAN": {"nearest_site_of_the_clean_cell_A": 1.01, "guest_to_neighbours_A": {"Cu": [2.01, 2.06, 2.11, 2.12, 2.14, 2.39, 2.41, 2.47]}, "guest_Voronoi_volume_A3": 8.7, "largest_move_of_the_host_A": 1.13, "guest_Bader_charge_e": -0.29, "segregation_energy_eV": -0.75}}, {"form": "in place of Cu, 3.4 Å from the plane (the tightest site)", "such_places_per_nm2": 13.99, "r²SCAN": {"site_without_the_guest": {"neighbours": "12 Cu at a mean 2.53 Å", "Voronoi_volume_A3": 11.4}, "guest_off_that_site_A": 0.41, "guest_to_neighbours_A": {"Cu": [2.13, 2.13, 2.2, 2.23, 2.24, 2.27, 2.33, 2.37]}, "guest_Voronoi_volume_A3": 9.7, "largest_move_of_the_host_A": 0.96, "guest_Bader_charge_e": -0.32, "segregation_energy_eV": -0.23}}], "lowest_form": {"segregation_energy_eV": {"r²SCAN": -1.61, "PBEsol": -1.69, "RPBE": -1.25}, "agreement": "The methods agree on the sign. In r²SCAN, PBEsol and RPBE the boundary binds the guest. They span 0.44 eV, or 26% of the largest."}, "cohesion": {"method": "The cell is parted at the weakest cut that was found for the clean boundary (others may be as weak) by 13 Å of vacuum, with a dipole correction, and relaxed. The change in the work of separation is the guest's energy on the faces less that in its lowest form at the boundary (Rice and Wang's measure), so a positive one strengthens it and a negative one embrittles it. This is ideal brittle parting, with no plasticity, and it matters only as far as the guest gathers there. r²SCAN relaxed 3 of the potential's forms on the faces.", "lab_check": "This sort passed its lab check, of the sign of a guest's effect on cohesion in metals. Most of those measurements are loose, and the size of the change is unchecked.", "with_the_guest_in_its_lowest_form_on_or_just_under_either_face": {"form": "added, in the outermost plane of a face", "r²SCAN": {"guest_to_neighbours_A": {"Cu": [2.03, 2.06, 2.06, 2.12, 2.21, 2.22]}, "largest_move_of_the_host_A": 0.33, "guest_Bader_charge_e": -0.31, "change_in_work_function_eV": 0.13, "segregation_energy_eV": -1.1}, "change_in_work_of_separation_eV_per_guest": {"r²SCAN": 0.51, "PBEsol": 0.59, "RPBE": 0.53}, "at_this_coverage": {"r²SCAN": {"J_m2": 0.1, "percent_of_the_clean_work": 3.3}}, "agreement": "The methods agree on the sign. In r²SCAN, PBEsol and RPBE it raises the work of separation of the boundary. They span 0.08 eV, or 14% of the largest."}, "with_the_guest_left_where_that_cut_finds_it": "the same form"}, "structure": {"about": "The lowest form at the boundary, relaxed in r²SCAN, in Å, from the guest outwards. The boundary is normal to z.", "cell": [[10.727, 0.0, 0.0], [3.576, 7.995, 0.0], [0.0, 0.0, 24.686]], "atoms": "B 0.00 0.00 0.00; Cu 0.00 1.06 1.80; Cu 0.00 1.06 -1.80; Cu 1.74 -0.58 1.15; Cu 1.74 -0.58 -1.15; Cu -1.74 -0.58 1.15; Cu -1.74 -0.58 -1.15; Cu 0.00 -2.18 0.00; Cu -1.71 1.82 0.00; Cu 1.71 1.83 0.00; Cu 0.00 -1.44 2.62; Cu 0.01 -1.44 -2.62; Cu -0.01 3.46 -1.14; Cu -0.01 3.46 1.14; Cu -1.79 -2.99 1.70; Cu -1.79 -2.99 -1.70; Cu 1.80 0.22 -3.43; Cu -1.80 0.22 -3.43; Cu 1.80 0.22 3.43; Cu -1.80 0.22 3.43; Cu 1.80 -3.01 1.68; Cu 1.80 -3.01 -1.68; Cu -3.56 1.01 -1.68; Cu -3.56 1.01 1.68; Cu 3.56 1.01 1.68; Cu 3.57 1.01 -1.68; Cu 1.79 2.59 -2.59; Cu 1.79 2.59 2.59; Cu -1.79 2.59 -2.59; Cu -1.79 2.60 2.59; Cu -3.56 -2.11 0.00; Cu 3.56 -2.11 0.00; Cu 0.00 1.81 4.20; Cu 0.00 1.81 -4.20; Cu 3.56 -1.41 2.56; Cu 3.56 -1.41 -2.56; Cu -3.57 -1.42 -2.56; Cu -3.57 -1.42 2.56; Cu 0.00 -0.59 4.99; Cu 0.00 -0.59 -4.99; Cu 1.80 -2.19 4.17; Cu 1.80 -2.20 -4.17; Cu -1.80 -2.20 4.17; Cu -1.79 -2.20 -4.17; Cu -3.55 3.40 -1.13; Cu -3.55 3.40 1.13; Cu 3.56 3.40 -1.13; Cu 3.56 3.41 1.13; Cu 0.01 -3.78 3.41; Cu 0.01 -3.79 -3.41; Cu -5.36 -0.57 -1.14; Cu -5.36 -0.56 1.13; Cu 5.37 1.87 0.00; Cu -3.58 1.80 -4.17; Cu 3.59 1.81 4.17; Cu 3.59 1.80 -4.17; Cu -3.58 1.80 4.17; Cu -1.79 1.01 -5.80; Cu 1.80 1.01 -5.80; Cu 1.80 1.02 5.80; Cu -1.80 1.01 5.80; Cu -3.58 -0.60 -4.98; Cu 3.58 -0.60 -4.98; Cu 3.58 -0.60 4.98; Cu -3.58 -0.60 4.98; Cu 3.57 -3.78 3.40; Cu 3.57 -3.78 -3.40; Cu -3.58 -3.78 3.42; Cu -3.58 -3.78 -3.42; Cu 1.79 3.41 4.99; Cu 1.79 3.41 -4.99; Cu -1.80 3.40 -4.99; Cu -1.80 3.41 4.99; Cu 5.36 0.22 3.41; Cu 5.37 0.22 -3.41; Cu -5.37 -2.97 1.67; Cu -5.37 -2.97 -1.68; Cu 5.37 2.57 2.56; Cu 5.37 2.57 -2.56; Cu 0.00 -2.98 5.79; Cu 0.01 -2.99 -5.79; Cu -1.79 -1.39 6.56; Cu 1.79 -1.39 6.56; Cu -1.79 -1.39 -6.57; Cu 1.79 -1.39 -6.57; Cu 0.00 2.61 6.58; Cu 0.00 2.61 -6.58; Cu -5.37 -2.20 4.16; Cu -5.37 -2.20 -4.16; Cu 0.00 0.22 -7.38; Cu 0.00 0.22 7.38; Cu 3.58 -2.99 5.79; Cu 3.58 -2.99 -5.79; Cu -3.58 -2.99 -5.79; Cu -3.58 -2.99 5.79; Cu 3.58 2.61 6.57; Cu -3.58 2.61 -6.57; Cu -3.58 2.61 6.57; Cu 3.58 2.61 -6.57; Cu 5.36 1.01 -5.79; Cu 5.36 1.01 5.79; Cu 5.37 3.40 -4.97; Cu 5.37 3.40 4.97; Cu -3.58 0.21 -7.38; Cu -3.58 0.21 7.38; Cu 3.58 0.22 7.38; Cu 3.58 0.22 -7.38; Cu 0.00 -2.18 8.19; Cu 0.00 -2.18 -8.19; Cu 1.79 -3.78 7.38; Cu -1.78 -3.78 7.38; Cu -1.78 -3.78 -7.38; Cu 1.79 -3.78 -7.38; Cu 1.79 1.82 -8.19; Cu -1.79 1.82 -8.19; Cu 1.79 1.82 8.19; Cu -1.79 1.82 8.20; Cu -5.36 -1.39 -6.57; Cu -5.36 -1.39 6.57; Cu -1.79 -0.60 8.94; Cu -1.79 -0.60 -8.94; Cu 1.79 -0.60 8.94; Cu 1.79 -0.60 -8.94; Cu -3.57 -2.18 -8.19; Cu 3.58 -2.18 8.19; Cu 3.58 -2.18 -8.19; Cu -3.57 -2.18 8.19; Cu 0.00 3.40 8.95; Cu 0.00 3.40 -8.94; Cu 0.00 1.04 -9.78; Cu 0.00 1.04 9.78; Cu -5.37 -3.78 -7.38; Cu -5.37 -3.78 7.38; Cu 5.36 1.82 8.19; Cu 5.37 1.82 -8.19; Cu -3.58 3.40 8.94; Cu -3.58 3.40 -8.94; Cu 3.58 3.40 8.94; Cu 3.58 3.40 -8.94; Cu -1.78 -2.96 9.78; Cu 1.79 -2.96 -9.78; Cu 1.79 -2.96 9.78; Cu -1.79 -2.96 -9.78; Cu -5.36 -0.60 -8.94; Cu -5.36 -0.60 8.94; Cu -3.57 1.04 -9.78; Cu -3.57 1.04 9.78; Cu 3.58 1.04 9.78; Cu 3.58 1.04 -9.78; Cu 0.00 -1.39 10.67; Cu 0.00 -1.39 -10.67; Cu -1.79 2.61 10.67; Cu -1.79 2.61 -10.67; Cu 1.79 2.61 10.67; Cu 1.79 2.61 -10.67; Cu -3.57 -1.39 10.67; Cu -3.57 -1.39 -10.67; Cu 3.58 -1.39 10.67; Cu 3.58 -1.39 -10.67; Cu -1.79 0.19 -11.21; Cu 1.79 0.19 -11.21; Cu -1.79 0.19 11.21; Cu 1.79 0.19 11.21; Cu -5.36 -2.96 -9.79; Cu -5.36 -2.96 9.79; Cu 0.00 -3.80 -11.21; Cu 0.00 -3.80 11.21; Cu 5.37 2.61 10.67; Cu 5.37 2.61 -10.67; Cu -3.57 -3.80 -11.21; Cu -3.57 -3.80 11.21; Cu 3.58 -3.80 -11.21; Cu 3.58 -3.80 11.21; Cu 5.37 0.19 -11.21; Cu 5.37 0.19 11.21; Cu 0.00 1.74 -12.34; Cu -1.79 -2.26 -12.34; Cu 1.79 -2.26 -12.34; Cu -3.57 1.74 -12.34; Cu 3.58 1.74 -12.34; Cu -5.36 -2.26 -12.34"}, "run_times": ["relaxations with the learned potential PET-MAD, which propose the guest's sites, 3 runs (108 to 180 atoms): 211 to 578 s each on 16 vCPUs (AMD EPYC).", "r²SCAN relaxation, 6 runs (108 to 180 atoms): 95 to 264 s each on 8 vCPUs (AMD EPYC).", "r²SCAN single point, with a search for lower electronic states, in the DFT code (108 atoms): 354 s on 16 vCPUs (AMD EPYC).", "r²SCAN single point, with a search for lower electronic states, in the DFT code, 9 runs (109 to 181 atoms): 45 to 97 s each on one H200.", "r²SCAN single point, with a search for lower electronic states, in the DFT code, 4 runs (108 to 181 atoms): 37 to 94 s each on one H100.", "PBEsol stresses of the perfect crystal, for its lattice, in the DFT code (1 atoms): 4 s on 16 vCPUs (AMD EPYC).", "PBEsol single point, with a search for lower electronic states, in the DFT code, 2 runs (108 to 109 atoms): 319 to 553 s each on 8 vCPUs (AMD EPYC).", "RPBE stresses of the perfect crystal, for its lattice, in the DFT code (1 atoms): 5 s on 16 vCPUs (AMD EPYC).", "RPBE single point, with a search for lower electronic states, in the DFT code, 2 runs (108 to 109 atoms): 466 to 573 s each on 8 vCPUs (AMD EPYC).", "r²SCAN relaxation, 4 runs (180 to 181 atoms): 12 to 20 s each on one H100.", "r²SCAN relaxation, 17 runs (180 to 181 atoms): 9 to 24 s each on one H200.", "PBEsol single point, with a search for lower electronic states, in the DFT code, 3 runs (180 to 181 atoms): 28 to 42 s each on one H200.", "RPBE single point, with a search for lower electronic states, in the DFT code, 3 runs (180 to 181 atoms): 31 to 36 s each on one H100.", "PBEsol single point, with a search for lower electronic states, in the DFT code (180 atoms): 823 s on 16 vCPUs (AMD EPYC).", "RPBE single point, with a search for lower electronic states, in the DFT code (180 atoms): 585 s on 16 vCPUs (AMD EPYC)."]}